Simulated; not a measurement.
{"material": "P4/nmm LaCuOS(102) on F-43m AlP(100)", "family": "junctions of semiconductors and insulators", "design": {"substrate": "AlP", "film": "LaCuOS", "fit": 1}, "method": "One abrupt interface between two stoichiometric slabs in vacuum, at 0 K, with the film strained to the substrate. Indices are on the axes of each space group's standard setting. Each crystal was relaxed beforehand in r²SCAN+rVV10 in VASP. The learned potential PET-MAD ranked its faces and endings, and with D3 chose the arrangement, and but for magnetic metals and some other magnets set the film's thinning and inner displacements and each slab's far face, which DFT holds as they are. r²SCAN+rVV10 in our DFT code (PAW, 480 eV, dipole correction) relaxed up to 6 Å on each side of the interface, and the same atoms of each slab alone, for up to three pairs of endings. The values are those of the pair with the highest work of separation less the cost of its two cuts, which is the potential's less what the bare slabs gain in DFT. Band edges are those of the unstrained bulk crystals in HSE06, plus any spin–orbit shift from r²SCAN in VASP, lined up by the atoms' potentials in each slab's middle, and followed to the interface along any field there.", "check_against_measurements": {"summary": "The valence offsets were compared with published measurements on 103 pairs, whatever face was measured, and the conduction offsets on 40, many of them derived from measured gaps. They were 0.91 and 0.93 eV off (root mean square). Half of the valence offsets were within 0.38 eV, but 19 missed by over 1 eV, and the worst by 3.9 eV. Sorted afterwards, those with a face that is said to be made neutral by a partly filled plane, or with a warning of a field, did no better than predicting no change, and those with a gap of over 6 eV were about 1.2 eV off. The work and the dipole are unchecked. About a fifth of the library was added after this comparison: most of its magnets, ordered alloys and semimetals, every crystal of over 24 atoms, and those with Pr, Nd or a noble gas.", "properties": {"valence offset": {"bar": "missed, with a mean error in a change of 0.92 eV, against a bar of 0.35 and 1.76 for predicting no change", "least_change_taken_as_resolved": "0.95 eV"}, "conduction offset": {"bar": "missed, with a mean error in a change of 0.70 eV, against a bar of 0.35 and 1.42 for predicting no change", "least_change_taken_as_resolved": "0.95 eV"}}}, "known_limit": "Our DFT code often warns that a k-mesh, which is shifted off Γ, lacks the crystal's symmetry. For 107 bulk crystals with that warning, the HSE06 gaps were within 0.1 eV of VASP's. Its effect on the slabs is untested.", "warnings": ["Nothing tests how far the two crystals would react in time, or whether this interface could be grown. Other faces, endings or oxygen contents can give very different values."], "caution": "Some of these results are doubtful; see the notes after them.", "substrate": {"formula": "AlP", "space_group": "F-43m", "lattice_lengths_A": [5.464, 5.464, 5.464], "face": "(100)", "cells_in_the_ending": 2, "outer_planes_before_relaxing": "Al, P₂ at 1.4 Å, Al₂ at 2.7 Å", "on_the_relaxed_bare_face": "each element's outermost atom lies at a depth of 0.0 Å for Al and 0.0 Å for P", "hse06_gap_eV": 2.27, "r2scan_rvv10_gap_without_spin_orbit_coupling_eV": 1.86, "spin_orbit_coupling_included": false, "bare_ionisation_energy_eV": 6.12, "bare_electron_affinity_eV": 3.85}, "film": {"formula": "LaCuOS", "space_group": "P4/nmm", "lattice_lengths_A": [3.965, 3.965, 8.464], "face": "(102)", "cells_in_the_ending": 1, "outer_planes_before_relaxing": "CuO, LaS at 0.6 Å, LaS at 0.9 Å, CuO at 1.4 Å", "on_the_relaxed_bare_face": "each element's outermost atom lies at a depth of 0.0 Å for O, 0.6 Å for Cu, 0.7 Å for S and 0.8 Å for La", "note": "The lattice lengths are the unstrained crystal's, and the bare levels the strained film's.", "hse06_gap_eV": 2.86, "r2scan_rvv10_gap_without_spin_orbit_coupling_eV": 1.91, "spin_orbit_coupling_included": true, "bare_ionisation_energy_eV": 4.62, "bare_electron_affinity_eV": 1.76}, "fit": "2 cells of LaCuOS(102) on 6 of AlP(100), with [010] along [01-1], in 89.6 Å² and 196 atoms; the film is strained by −0.1% and −2.5% in the plane and +1.2% along its normal", "values": {"valence_offset_eV": 0.05, "conduction_offset_eV": 0.64, "work_of_separation_J_per_m2": 1.35, "shortest_distance_across_A": 1.76, "interface_dipole_eV": -1.45, "alignment": "between types I and II, as the two valence edges are nearly level"}, "standard_errors": {}, "definitions": {"valence_offset_eV": "The film's valence edge less the substrate's.", "conduction_offset_eV": "The film's conduction edge less the substrate's.", "work_of_separation_J_per_m2": "The energy to part the interface into two relaxed slabs, with the film still strained.", "shortest_distance_across_A": "The shortest distance between an atom of the substrate and one of the film.", "interface_dipole_eV": "How far joining raises the film's levels against the substrate's, from where a common vacuum level puts them."}, "search": ["the learned potential PET-MAD, with D3's dispersion, relaxed 32 placings of 2 pairs of endings, and has a work of separation of 1.40 J/m² for this one", "AlP(100) is made neutral by a partly filled outer plane, and ends, before relaxing and in 2 cells of its face, in Al, P₂ at 1.4 Å, Al₂ at 2.7 Å", "LaCuOS ends, before relaxing and in one cell of its face, in CuO, LaS at 0.6 Å, LaS at 0.9 Å, CuO at 1.4 Å"], "other_endings": ["in the same DFT with AlP ending in P, Al₂ at 1.4 Å, P₂ at 2.7 Å, which ranks 0.97 J/m² behind: valence offset +1.16 eV, conduction offset +1.75 eV, dipole −1.60 eV and work of separation 0.68 J/m², with a bare ionisation energy of 7.38 eV for AlP and O–P nearest across (its joined cell's furthest atom, of Cu, moved 0.73 Å; less sure, for a field in a slab and states deep in a bare slab's gap)"], "bonding": "shortest distance across 1.76 Å (O–Al, the film's atom first); contacts within 1.17 times their covalent radii and 0.7 Å of both atoms' shortest: O–Al 1.1 per nm² at 1.76 Å, Cu–P 2.2 per nm² at 2.25–2.35 Å, S–Al 2.2 per nm² at 2.29–2.34 Å, Cu–Al 2.2 per nm² at 2.65–2.78 Å, La–P 6.7 per nm² at 3.05–3.59 Å", "structure": {"cell_A": [[0.0, 7.727, 0.0], [-11.59, -3.863, 0.0], [0.0, 0.0, 51.2]], "symbols": "Al P P Al Al P P Al Al P P Al Al P P Al Al P P Al Al P P Al Al P P Al Al P P Al Al P P Al Al P P Al Al P P Al Al P P Al Al P P Al Al P P Al Al P P Al Al P P Al Al P P Al Al P P Al Al P P Al Al P P Al Al P P Al Cu O S La La S Cu O Cu O S La La S Cu O Cu O S La La S Cu O Cu O S La La S Cu O Cu O S La La S Cu O Cu O S La La S Cu O Cu O S La La S Cu O Cu O S La La S Cu O Cu O S La La S Cu O Cu O S La La S Cu O Cu O S La La S Cu O Cu O S La La S Cu O Cu O S La La S Cu O Cu O S La La S Cu O", "substrate_atoms": 84, "positions_from_the_learned_potential_A": [[-5.79, 1.93, 6.74], [-9.66, 3.62, 6.71], [-5.79, 4.12, 6.71], [-7.73, 0.0, 8.12], [-7.73, 3.86, 8.12], [-7.74, -1.93, 9.51], [-7.71, 1.93, 9.51], [-9.66, -1.93, 10.88], [-9.66, 1.93, 10.86], [-9.66, 3.86, 12.24], [-5.8, 3.86, 12.24], [0.0, 0.0, 13.6], [-7.73, 3.86, 13.6], [-7.73, -1.93, 14.97], [-7.73, 1.93, 14.97], [-5.8, 1.93, 16.33], [-9.66, 1.93, 16.33], [-9.66, 3.86, 17.7], [-5.8, 3.86, 17.7], [-11.59, 3.83, 19.04], [-7.72, 3.83, 19.05], [-7.75, -1.98, 20.41], [-7.68, 1.91, 20.43], [-9.73, -2.13, 21.72], [-9.61, 1.78, 21.77], [-10.01, 3.63, 23.12], [-5.84, 4.04, 23.33], [-8.04, 4.23, 24.0], [-9.65, -1.93, 6.74], [-1.93, 3.62, 6.71], [-9.66, 0.25, 6.71], [-11.59, 3.86, 8.12], [-0.0, 3.86, 8.12], [-0.02, 5.79, 9.51], [-11.57, -1.93, 9.51], [-1.93, 5.8, 10.88], [-1.93, 1.93, 10.86], [-1.93, 3.86, 12.24], [-9.66, 0.0, 12.24], [-3.86, 3.86, 13.6], [0.0, 3.86, 13.6], [0.0, 5.8, 14.97], [0.0, 1.93, 14.97], [-9.66, -1.93, 16.33], [-1.93, 1.93, 16.33], [-1.93, 3.86, 17.7], [-9.66, 0.0, 17.7], [-3.87, 3.93, 19.09], [-11.59, -0.04, 19.03], [-11.52, 1.87, 20.37], [-0.05, 1.9, 20.37], [-1.79, 5.91, 21.79], [-1.96, 2.01, 21.78], [-2.03, 3.98, 23.13], [-9.49, -0.25, 23.1], [-11.58, -0.38, 23.98], [-1.93, 5.8, 6.74], [-5.79, -0.25, 6.71], [-1.93, 0.25, 6.71], [-3.86, 3.86, 8.12], [-3.86, -0.0, 8.12], [-3.88, 1.93, 9.51], [-3.85, 5.79, 9.51], [-5.79, 1.93, 10.88], [-5.8, 5.79, 10.86], [-5.8, 0.0, 12.24], [-1.93, 0.0, 12.24], [-7.73, 0.0, 13.6], [-3.86, 0.0, 13.6], [-3.86, 1.93, 14.97], [-3.86, 5.8, 14.97], [-1.93, 5.8, 16.33], [-5.8, 5.8, 16.33], [-5.8, 0.0, 17.7], [-1.93, -0.0, 17.7], [-7.72, -0.03, 19.06], [-3.87, 0.05, 19.09], [-3.91, 2.01, 20.46], [-3.85, 5.86, 20.5], [-5.81, 2.05, 21.89], [-5.86, -1.84, 21.82], [-5.9, 0.11, 23.24], [-1.64, 0.15, 23.14], [-3.72, -0.44, 23.62], [-3.47, 0.61, 43.86], [-9.41, 0.61, 44.49], [-1.18, 0.61, 43.84], [-7.17, 0.61, 43.77], [-10.36, -1.32, 43.66], [-4.64, -1.32, 43.58], [-2.06, 6.41, 42.82], [-8.12, -1.32, 42.95], [-0.89, 0.61, 41.47], [-6.75, 0.61, 41.51], [-10.16, 0.61, 40.97], [-4.46, 0.61, 40.89], [-7.7, -1.32, 40.59], [-1.94, 6.41, 40.48], [-11.19, 2.54, 40.03], [-5.43, -1.32, 40.02], [-9.86, 0.61, 38.58], [-4.05, 0.61, 38.59], [-7.52, 0.61, 38.04], [-1.78, 0.61, 37.98], [-4.99, -1.33, 37.7], [-10.85, 2.54, 37.63], [-8.51, -1.32, 37.1], [-2.73, 6.41, 37.09], [-7.15, 0.61, 35.65], [-1.34, 0.61, 35.66], [-4.81, 0.61, 35.11], [-10.66, -3.25, 35.06], [-2.29, 6.4, 34.77], [-8.14, -1.32, 34.7], [-5.8, -1.32, 34.17], [-0.02, 6.41, 34.16], [-4.45, 0.61, 32.72], [-10.22, 0.61, 32.73], [-2.1, 0.61, 32.18], [-7.95, 0.61, 32.13], [-11.17, 2.53, 31.84], [-5.43, -1.32, 31.78], [-3.09, 6.41, 31.24], [-8.9, -1.32, 31.23], [-1.75, 0.57, 29.81], [-7.52, 0.62, 29.81], [-11.0, -3.25, 29.24], [-5.25, 0.59, 29.24], [-8.5, -1.3, 28.93], [-2.78, 6.38, 28.86], [-0.44, 6.33, 28.4], [-6.23, -1.33, 28.33], [-10.68, 0.57, 26.9], [-4.77, 0.51, 26.93], [-8.41, 0.9, 26.36], [-2.45, 0.58, 26.39], [-5.82, -1.34, 26.04], [-0.21, 6.33, 26.09], [-8.86, -0.99, 25.13], [-3.59, 6.45, 25.16], [-3.47, 4.47, 43.86], [-9.41, 4.47, 44.49], [-1.18, 4.47, 43.84], [-7.17, 4.47, 43.77], [-10.36, 2.54, 43.66], [-4.64, 2.54, 43.58], [-2.06, 2.54, 42.82], [-8.12, 2.54, 42.95], [-0.89, 4.47, 41.47], [-6.75, 4.47, 41.51], [-10.16, -3.26, 40.97], [-4.46, 4.47, 40.89], [-7.7, 2.54, 40.59], [-1.94, 2.54, 40.48], [-11.19, -1.33, 40.03], [-5.43, 2.54, 40.02], [-9.86, -3.25, 38.58], [-4.05, 4.47, 38.59], [-7.52, 4.47, 38.04], [-1.78, 4.48, 37.98], [-4.99, 2.53, 37.7], [-10.85, -1.32, 37.63], [-8.51, 2.54, 37.1], [-2.73, 2.54, 37.09], [-7.15, 4.48, 35.65], [-1.34, 4.47, 35.66], [-4.81, 4.47, 35.11], [-10.66, 0.61, 35.06], [-2.29, 2.53, 34.77], [-8.14, 2.54, 34.7], [-5.8, 2.54, 34.17], [-0.02, 2.54, 34.16], [-4.45, 4.48, 32.72], [-10.22, -3.26, 32.73], [-2.1, 4.47, 32.18], [-7.95, 4.48, 32.13], [-11.17, -1.33, 31.84], [-5.43, 2.54, 31.78], [-3.09, 2.54, 31.24], [-8.9, 2.54, 31.23], [-1.78, 4.48, 29.82], [-7.53, 4.47, 29.78], [-10.98, 0.6, 29.36], [-5.26, 4.46, 29.2], [-8.48, 2.54, 28.92], [-2.76, 2.53, 28.86], [-0.44, 2.59, 28.51], [-6.18, 2.53, 28.3], [-10.63, -3.36, 26.83], [-4.81, 4.46, 26.83], [-8.38, 4.76, 26.24], [-2.61, 4.42, 26.1], [-5.66, 2.43, 25.99], [-0.11, 2.51, 26.05], [-9.66, 2.51, 25.14], [-3.41, 2.39, 25.54]], "relaxed_positions_A": [[-5.79, 1.93, 6.74], [-9.66, 3.62, 6.71], [-5.79, 4.12, 6.71], [-7.73, 0.0, 8.12], [-7.73, 3.86, 8.12], [-7.74, -1.93, 9.51], [-7.71, 1.93, 9.51], [-9.66, -1.93, 10.88], [-9.66, 1.93, 10.86], [-9.66, 3.86, 12.24], [-5.8, 3.86, 12.24], [0.0, 0.0, 13.6], [-7.73, 3.86, 13.6], [-7.73, -1.93, 14.97], [-7.73, 1.93, 14.97], [-5.8, 1.93, 16.33], [-9.66, 1.93, 16.33], [-9.66, 3.86, 17.7], [-5.8, 3.86, 17.7], [-11.59, 3.83, 19.04], [-7.72, 3.83, 19.06], [-7.75, -1.97, 20.42], [-7.68, 1.91, 20.45], [-9.74, -2.14, 21.72], [-9.6, 1.79, 21.79], [-10.03, 3.65, 23.15], [-5.83, 4.05, 23.34], [-8.04, 4.28, 23.99], [-9.65, -1.93, 6.74], [-1.93, 3.62, 6.71], [-9.66, 0.25, 6.71], [-11.59, 3.86, 8.12], [-0.0, 3.86, 8.12], [-0.02, 5.79, 9.51], [-11.57, -1.93, 9.51], [-1.93, 5.8, 10.88], [-1.93, 1.93, 10.86], [-1.93, 3.86, 12.24], [-9.66, 0.0, 12.24], [-3.86, 3.86, 13.6], [0.0, 3.86, 13.6], [0.0, 5.8, 14.97], [0.0, 1.93, 14.97], [-9.66, -1.93, 16.33], [-1.93, 1.93, 16.33], [-1.93, 3.86, 17.7], [-9.66, 0.0, 17.7], [-3.87, 3.93, 19.09], [-11.59, -0.04, 19.03], [-11.51, 1.88, 20.38], [-0.06, 1.9, 20.37], [-1.77, 5.91, 21.8], [-1.97, 2.01, 21.78], [-2.03, 3.99, 23.14], [-9.5, -0.27, 23.12], [-11.59, -0.42, 23.99], [-1.93, 5.8, 6.74], [-5.79, -0.25, 6.71], [-1.93, 0.25, 6.71], [-3.86, 3.86, 8.12], [-3.86, -0.0, 8.12], [-3.88, 1.93, 9.51], [-3.85, 5.79, 9.51], [-5.79, 1.93, 10.88], [-5.8, 5.79, 10.86], [-5.8, 0.0, 12.24], [-1.93, 0.0, 12.24], [-7.73, 0.0, 13.6], [-3.86, 0.0, 13.6], [-3.86, 1.93, 14.97], [-3.86, 5.8, 14.97], [-1.93, 5.8, 16.33], [-5.8, 5.8, 16.33], [-5.8, 0.0, 17.7], [-1.93, 0.0, 17.7], [-7.73, -0.02, 19.07], [-3.87, 0.05, 19.1], [-3.92, 2.01, 20.46], [-3.85, 5.86, 20.52], [-5.81, 2.06, 21.9], [-5.87, -1.83, 21.83], [-5.92, 0.12, 23.27], [-1.63, 0.15, 23.16], [-3.73, -0.46, 23.62], [-3.48, 0.61, 43.91], [-9.41, 0.61, 44.54], [-1.18, 0.61, 43.89], [-7.17, 0.61, 43.82], [-10.36, -1.32, 43.71], [-4.64, -1.32, 43.63], [-2.07, 6.4, 42.87], [-8.12, -1.33, 43.0], [-0.89, 0.61, 41.52], [-6.76, 0.61, 41.56], [-10.16, 0.6, 41.02], [-4.46, 0.6, 40.94], [-7.71, -1.33, 40.64], [-1.94, 6.4, 40.53], [-11.19, 2.54, 40.08], [-5.44, -1.33, 40.07], [-9.87, 0.61, 38.63], [-4.05, 0.61, 38.64], [-7.52, 0.61, 38.09], [-1.78, 0.61, 38.03], [-5.0, -1.33, 37.75], [-10.85, 2.54, 37.68], [-8.51, -1.32, 37.15], [-2.73, 6.4, 37.14], [-7.16, 0.61, 35.7], [-1.34, 0.61, 35.71], [-4.81, 0.61, 35.16], [-10.66, -3.25, 35.1], [-2.29, 6.4, 34.82], [-8.14, -1.32, 34.75], [-5.8, -1.32, 34.22], [-0.02, 6.4, 34.21], [-4.45, 0.61, 32.77], [-10.23, 0.61, 32.78], [-2.11, 0.61, 32.23], [-7.95, 0.61, 32.18], [-11.17, 2.53, 31.89], [-5.44, -1.32, 31.83], [-3.09, 6.4, 31.29], [-8.9, -1.32, 31.28], [-1.76, 0.57, 29.84], [-7.53, 0.62, 29.85], [-11.01, -3.25, 29.26], [-5.25, 0.59, 29.25], [-8.51, -1.3, 28.96], [-2.79, 6.38, 28.9], [-0.43, 6.33, 28.42], [-6.23, -1.33, 28.35], [-10.69, 0.56, 26.94], [-4.77, 0.51, 26.94], [-8.42, 0.87, 26.39], [-2.45, 0.58, 26.39], [-5.81, -1.35, 26.06], [-0.19, 6.33, 26.12], [-8.82, -1.03, 25.12], [-3.58, 6.44, 25.17], [-3.48, 4.47, 43.91], [-9.41, 4.47, 44.54], [-1.18, 4.47, 43.89], [-7.17, 4.47, 43.82], [-10.36, 2.54, 43.71], [-4.64, 2.54, 43.63], [-2.07, 2.54, 42.87], [-8.12, 2.54, 43.0], [-0.89, 4.47, 41.52], [-6.76, 4.47, 41.56], [-10.16, -3.26, 41.02], [-4.46, 4.47, 40.94], [-7.71, 2.54, 40.64], [-1.94, 2.54, 40.53], [-11.19, -1.33, 40.08], [-5.44, 2.54, 40.07], [-9.87, -3.25, 38.63], [-4.05, 4.47, 38.64], [-7.52, 4.47, 38.09], [-1.78, 4.47, 38.03], [-5.0, 2.53, 37.75], [-10.85, -1.32, 37.68], [-8.51, 2.54, 37.15], [-2.73, 2.54, 37.14], [-7.16, 4.47, 35.7], [-1.34, 4.47, 35.71], [-4.81, 4.47, 35.16], [-10.66, 0.61, 35.1], [-2.29, 2.53, 34.82], [-8.14, 2.54, 34.75], [-5.8, 2.54, 34.22], [-0.02, 2.54, 34.21], [-4.45, 4.47, 32.77], [-10.23, -3.26, 32.78], [-2.11, 4.47, 32.23], [-7.95, 4.47, 32.18], [-11.17, -1.33, 31.89], [-5.44, 2.54, 31.83], [-3.09, 2.54, 31.29], [-8.9, 2.54, 31.28], [-1.78, 4.48, 29.84], [-7.54, 4.47, 29.82], [-11.0, 0.6, 29.4], [-5.26, 4.46, 29.22], [-8.49, 2.54, 28.95], [-2.77, 2.53, 28.9], [-0.45, 2.59, 28.52], [-6.2, 2.53, 28.32], [-10.62, -3.36, 26.81], [-4.8, 4.46, 26.85], [-8.38, 4.74, 26.26], [-2.61, 4.41, 26.1], [-5.67, 2.42, 26.0], [-0.1, 2.51, 26.08], [-9.63, 2.52, 25.17], [-3.41, 2.39, 25.55]], "largest_force_eV_per_A": 0.07}, "notes_on_the_results": {"warnings": ["AlP's bare levels, and so the dipole, are those of its partly filled plane, and may be far from a real surface's. So may the line-up, where the crystals hardly bond.", "Alone, the slab of AlP has rearranged, moving an atom of Al by 1.3 Å. Its bare levels are that slab's, and the work is measured against it."]}, "run_times": ["structure search with the learned potential PET-MAD and D3 (196 atoms): 368 s on 16 vCPUs (AMD EPYC).", "r²SCAN+rVV10 potentials and edges of a bulk crystal in our DFT code, 2 runs (2 to 8 atoms): 4 to 12 s each on 16 vCPUs (AMD EPYC).", "HSE06 band edges of a bulk crystal in our DFT code, 2 runs (2 to 8 atoms): 4 to 9 s each on 16 vCPUs (AMD EPYC).", "r²SCAN+rVV10 relaxation of a slab in our DFT code, 5 runs (84 to 196 atoms): 49 to 619 s each on 16 vCPUs (AMD EPYC, Intel Xeon).", "r²SCAN+rVV10 single point of a slab in our DFT code, 5 runs (84 to 196 atoms): 29 to 278 s each on 16 vCPUs (AMD EPYC, Intel Xeon)."]}